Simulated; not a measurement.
{"film": "amorphous InGaZnO₄ of low density (5.24 g/cm³)", "defect": "one added Cl", "method": "Plane-wave PAW DFT in our DFT code, at the one k-point (¼, ¼, ¼) and at the film's own fixed lattice. r²SCAN found the structures, with the middle of a smooth cutoff at 330 eV in the searches and then at 540 eV. HSE06, DD-PBE0 and HISS are single points at those structures, at 510 eV. DD-PBE0 has 1/ε∞ = 0.307 of exact exchange, by the film's calculated ε∞, and HISS is a double range-separated hybrid. An even number of electrons was relaxed without spin, and then tested for a lower magnetic state in r²SCAN, but not in the hybrids. \"HSE06, relaxed\" is no single point, but has each structure converged again in HSE06. At each charge DFT relaxed starting structures about the site. Where a first round of those gave a form of the wanted sort, with an even number of electrons, a learned potential proposed more. The lowest form of that sort was taken, which needn't be the lowest in the cell. Where hops were searched, it then settled, step by step, into any lower minimum that it reaches with its charge kept, either over less than 0.2 eV or, if that minimum is no hop away, by a way no higher than its lowest hop. The film wasn't annealed about it. Only the ion Cl⁻ was searched, between the film's atoms or in the place of an O that it pushes out. The first starts lay within about 3.5 Å of the chosen O, and were followed wherever they relaxed to. A hop moves the defect by over 1.5 Å, or changes which anions are bonded to each other. It keeps its charge all the way, and in r²SCAN has a barrier back of at least 0.15 eV. Ways on which the charge leaves for a band weren't aimed at, and don't count. A move of under 2.5 Å counts only if the ion both loses a metal and gains one. Changing places with an O was hardly searched. A hop may only cross the void that it's in, and leaving that can take several times as much, so the lowest doesn't show how mobile it is. A hop's barrier is r²SCAN's highest saddle over the start, with no zero-point energy or correction for images. Where it has several, those within 0.1 eV of that one were tested too, and some lower ones, as where its prefactor is large. Its rate adds the waiting time over any of them that lengthens the wait by a quarter or more in some method. An untested one may still be the slowest. A rate is along that one way, and counts no time in any minimum but the start. A hop's end may fall further. A single hop may be undone, so these aren't the activation energies of diffusion. Rates are from harmonic transition-state theory with quantum modes and no thermal expansion, times Skodje and Truhlar's tunnelling factor for a parabolic barrier. A prefactor is one saddle's rate divided by exp(−barrier/kT), so it includes the zero-point energy, which the barrier leaves out. Every method's rate has r²SCAN's prefactor, in which any other mode within 15 cm⁻¹ of zero counts as 15. A hop is a site's lowest of its sort in r²SCAN, even where the defect would sooner ionise. A site has no value where none of that sort was converged, and may have none where its search suggests a lower one, so those that have one needn't be typical. Nor has it one in a method in which the hop is shallow, with a filled level at its start or a counted saddle over the conduction edge or within 0.3 eV of it. Of a site's hops that end with the same sort of bonds among anions, only the lowest counts, and none does where a lower way was left unjoined. Two sites that lead to one form and hop count once. Each quantity is over the sites that have it in all the methods shown, if there are at least four, and a method that lacks over a fifth of its sites isn't shown. Any groups are by the metals about the defect's anion at the start.", "film's_making": "The film is modelled by 8 cubic, periodic and stoichiometric cells of 168 atoms, with no surface and no hydrogen of their own. A learned potential cooled each from a melt, at 10 K/ps from 1,900 to 700 K, in a swollen box that it then released, which left it less dense, with wider voids. r²SCAN relaxed the cells to zero pressure, though a cube keeps a shear stress of about 1 GPa, and aged them: it put a vacancy (neutral, and +2) or a proton at each O, or a hydride beside each metal atom, relaxed, undid that and relaxed again, and kept any form that was over 0.04 eV lower with no O–O or metal–metal bond. A wider search can still find lower ones. A sputtered or ALD film isn't made so, and its structure may differ.", "known_errors": {"hops": "At 14 sites of seven such defects in two compositions, r²SCAN's search was repeated with about twice the starts and paths. Two, of F and Cl in an O's place, found lower starts and hadn't ended. Of the others' 14 lowest barriers, eight stayed within 0.05 eV, and six fell, by 3 to 23%, so a lower hop is often missed. Converged again in cells four times as large, in r²SCAN at the lower cutoff, 13 barriers moved by 0.06 eV (root mean square; 4% of their mean), and one of them by about 20%. Another, which moves 26 atoms, didn't converge there. At the same structures, 94 r²SCAN barriers, none of them O₂'s, differed in VASP by 0.05 eV (root mean square; 4% of their mean), and the oxide ion's by 9%. Against the RPA at the same structures, 131 barriers of F, Cl, N₂ and the oxide ion differed by 8% in r²SCAN, 4% in HSE06, 5% in DD-PBE0 and 14% in HISS (root mean squares, over their mean of 1.3 eV). These defects' prefactors weren't tested, and nor was the harmonic approximation."}, "lab_check": {"hops": "We know of no measured barrier or rate that is surely this defect's, so these values are unchecked."}, "density_g/cm³": 5.24, "sites": "8 in 8 cells, each an O that was chosen at random, apart from its cell's others", "of_which_are_in_a_lower_form_of_their_cell,_to_which_the_defect_led,_and_needn't_be_typical": 1, "sites_at_which_a_hop_was_found,_by_charge": {"−1": 8}, "the barrier of the lowest hop found at charge −1 (Cl moves to another place), in eV": {"sites": 7, "mean": {"r²SCAN": 0.64, "HSE06": 0.64, "DD-PBE0": 0.65, "HISS": 0.69, "HSE06, relaxed": 0.63}, "standard_deviation": {"r²SCAN": 0.32, "HSE06": 0.35, "DD-PBE0": 0.37, "HISS": 0.42, "HSE06, relaxed": 0.34}, "least": {"r²SCAN": 0.23, "HSE06": 0.14, "DD-PBE0": 0.11, "HISS": 0.06, "HSE06, relaxed": 0.14}, "most": {"r²SCAN": 1.07, "HSE06": 1.05, "DD-PBE0": 1.13, "HISS": 1.31, "HSE06, relaxed": 1.05}}, "log10 of the rate per second of the lowest hop found at charge −1 (Cl moves to another place), at 100 °C": {"sites": 7, "mean": {"r²SCAN": 4.0, "HSE06": 4.0, "DD-PBE0": 3.8, "HISS": 3.2, "HSE06, relaxed": 4.0}, "standard_deviation": {"r²SCAN": 4.6, "HSE06": 4.7, "DD-PBE0": 5.0, "HISS": 5.6, "HSE06, relaxed": 4.6}, "note": "At 1 of the 8 sites the hop is too fast for the theory in some method, and the mean takes its formula's rate all the same, up to kT/h."}, "log10 of the rate per second of the lowest hop found at charge −1 (Cl moves to another place), at 250 °C": {"sites": 7, "mean": {"r²SCAN": 6.4, "HSE06": 6.5, "DD-PBE0": 6.3, "HISS": 5.9, "HSE06, relaxed": 6.5}, "standard_deviation": {"r²SCAN": 3.3, "HSE06": 3.4, "DD-PBE0": 3.5, "HISS": 4.0, "HSE06, relaxed": 3.3}, "note": "At 1 of the 8 sites the hop is too fast for the theory in some method, and the mean takes its formula's rate all the same, up to kT/h."}, "log10 of the rate per second of the lowest hop found at charge −1 (Cl moves to another place), at 400 °C": {"sites": 7, "mean": {"r²SCAN": 7.8, "HSE06": 7.8, "DD-PBE0": 7.7, "HISS": 7.4, "HSE06, relaxed": 7.8}, "standard_deviation": {"r²SCAN": 2.6, "HSE06": 2.6, "DD-PBE0": 2.8, "HISS": 3.1, "HSE06, relaxed": 2.6}, "note": "At 1 of the 8 sites the hop is too fast for the theory in some method, and the mean takes its formula's rate all the same, up to kT/h."}}